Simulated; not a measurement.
{"material": "amorphous Si₉₅Al₅ oxide", "family": "silicate, aluminate and oxynitride glasses", "design": {"Al": 5, "Mg": 0, "Sr": 0, "La": 0, "Y": 0, "Sc": 0, "Ta": 0, "Ti": 0, "nitrogen": 0}, "nominal_atomic_percent": {"Si": 31.93, "Al": 1.68, "O": 66.39}, "method": "One small cell of this glass, which a learned potential quenched from the melt. r²SCAN in the DFT code relaxed the atoms without spin, in a cell whose volume the potential had set, and HSE06 was run on the result. A gap lies between a cell's highest filled and lowest empty levels at Γ, so tail and defect states count. The formation energy is from the elements' crystals and O₂ and N₂ molecules, with no correction. The quench is many orders of magnitude faster than any real melt's, and the glass has no hydrogen or pores, so a deposited film may be denser or lighter. This composition may crystallise or unmix when it is really melted.", "check_against_measurements": "None of these values has been checked against measurements.", "atoms_in_the_cell": {"Al": 2, "O": 53, "Si": 25}, "shows_crystalline_order": false, "formation_energy_ev_per_atom": -2.902, "r2scan_gap_ev": 5.641, "hse06_gap_ev": 6.77, "relaxation": {"converged": true, "steps": 4, "energy_change_ev": -0.044, "largest_force_left_ev_per_angstrom": 0.054}, "structure_from_the_learned_potential": {"cubic_cell_side_angstrom": 10.612, "positions_angstrom": {"Al": [[2.266, 7.781, 9.542], [7.436, 8.716, 9.153]], "O": [[6.809, 10.262, 9.037], [9.9, 8.384, 1.739], [1.556, 6.279, 6.181], [1.453, 7.031, 1.391], [9.221, 1.402, 5.415], [2.973, 2.128, 9.069], [1.829, 4.138, 7.66], [3.714, 3.613, 3.256], [4.391, 7.823, 6.03], [0.373, 5.471, 3.129], [7.363, 5.461, 0.765], [6.958, 0.362, 4.59], [0.32, 2.309, 8.468], [4.468, 4.115, 9.828], [3.513, 9.515, 2.232], [7.163, 1.437, 0.386], [1.008, 10.143, 2.554], [4.735, 1.76, 5.221], [3.308, 4.525, 5.522], [1.784, 8.756, 6.243], [9.837, 7.411, 6.142], [5.398, 7.545, 1.406], [0.587, 8.033, 4.085], [8.402, 1.663, 8.712], [9.016, 3.515, 7.015], [9.849, 6.139, 0.272], [9.066, 3.986, 9.688], [5.87, 10.204, 1.691], [2.989, 6.328, 10.044], [5.719, 2.024, 8.816], [3.883, 10.32, 6.587], [7.097, 7.403, 5.466], [4.648, 1.792, 0.539], [5.233, 5.879, 4.385], [8.461, 9.595, 6.197], [9.281, 9.915, 3.756], [9.368, 3.957, 1.732], [3.218, 8.565, 8.384], [5.607, 6.432, 9.654], [2.629, 1.517, 2.038], [0.899, 2.95, 3.229], [3.876, 5.706, 7.722], [9.36, 3.86, 4.415], [7.938, 7.722, 7.908], [2.086, 4.337, 1.464], [7.067, 2.907, 5.174], [0.648, 8.189, 9.928], [5.442, 8.505, 3.756], [2.929, 6.085, 3.305], [7.533, 7.962, 0.039], [6.016, 1.978, 2.827], [2.707, 0.372, 4.354], [2.309, 1.797, 6.561]], "Si": [[10.265, 4.016, 3.105], [2.371, 3.051, 2.483], [1.855, 2.539, 7.945], [3.403, 0.954, 5.687], [8.873, 4.863, 0.449], [2.627, 5.216, 6.789], [6.153, 1.771, 4.444], [3.336, 8.82, 6.803], [0.768, 7.613, 5.655], [2.496, 0.069, 2.787], [7.024, 1.195, 9.374], [5.909, 1.196, 1.404], [9.403, 2.912, 8.491], [6.473, 6.812, 0.384], [5.049, 8.915, 2.248], [8.326, 7.983, 6.388], [10.504, 9.107, 3.068], [0.055, 7.468, 0.647], [1.739, 5.738, 2.277], [3.872, 5.018, 4.103], [5.547, 7.404, 4.937], [8.492, 0.015, 4.973], [4.229, 5.628, 9.318], [4.43, 2.511, 9.703], [8.661, 2.937, 5.538]]}}, "structure_relaxed_by_dft": {"cubic_cell_side_angstrom": 10.612, "positions_angstrom": {"Al": [[2.246, 7.772, 9.544], [7.433, 8.727, 9.15]], "O": [[6.813, 10.271, 9.026], [9.907, 8.371, 1.753], [1.56, 6.285, 6.186], [1.471, 7.027, 1.384], [9.219, 1.401, 5.407], [2.975, 2.132, 9.061], [1.844, 4.145, 7.663], [3.704, 3.613, 3.27], [4.386, 7.821, 6.032], [0.359, 5.46, 3.104], [7.355, 5.46, 0.746], [6.966, 0.348, 4.581], [0.324, 2.321, 8.456], [4.461, 4.122, 9.82], [3.514, 9.507, 2.238], [7.159, 1.444, 0.386], [1.01, 10.14, 2.552], [4.746, 1.74, 5.222], [3.312, 4.536, 5.516], [1.777, 8.76, 6.246], [9.837, 7.419, 6.149], [5.391, 7.542, 1.405], [0.593, 8.038, 4.095], [8.407, 1.671, 8.706], [9.02, 3.514, 7.005], [9.851, 6.134, 0.286], [9.073, 3.992, 9.684], [5.868, 10.204, 1.686], [2.985, 6.333, 10.049], [5.719, 2.031, 8.823], [3.889, 10.314, 6.602], [7.093, 7.416, 5.473], [4.647, 1.795, 0.534], [5.235, 5.883, 4.373], [8.461, 9.602, 6.208], [9.291, 9.908, 3.76], [9.355, 3.944, 1.725], [3.209, 8.542, 8.388], [5.6, 6.448, 9.654], [2.638, 1.513, 2.047], [0.887, 2.941, 3.223], [3.873, 5.725, 7.722], [9.352, 3.855, 4.406], [7.944, 7.73, 7.912], [2.086, 4.323, 1.474], [7.072, 2.894, 5.163], [0.634, 8.191, 9.947], [5.44, 8.514, 3.766], [2.926, 6.085, 3.307], [7.521, 7.975, 0.035], [6.01, 1.969, 2.825], [2.713, 0.362, 4.364], [2.322, 1.805, 6.56]], "Si": [[10.254, 4.007, 3.092], [2.361, 3.045, 2.491], [1.861, 2.553, 7.939], [3.412, 0.946, 5.699], [8.871, 4.858, 0.452], [2.64, 5.228, 6.784], [6.161, 1.751, 4.439], [3.326, 8.818, 6.807], [0.767, 7.617, 5.661], [2.502, 0.063, 2.794], [7.023, 1.206, 9.377], [5.907, 1.198, 1.398], [9.402, 2.921, 8.485], [6.473, 6.814, 0.376], [5.056, 8.916, 2.254], [8.327, 7.994, 6.391], [10.508, 9.1, 3.074], [0.064, 7.456, 0.666], [1.734, 5.731, 2.273], [3.872, 5.026, 4.096], [5.544, 7.403, 4.942], [8.501, 0.013, 4.972], [4.227, 5.637, 9.312], [4.428, 2.513, 9.7], [8.663, 2.93, 5.529]]}}, "run_times": ["a learned potential's quench at 7 K/ps in LAMMPS, 4 melts to a run, 4 runs (399 to 401 atoms): 2,878 to 3,019 s each on 4 vCPUs (Intel Xeon).", "a learned potential's quench of 6 small cells in LAMMPS (80 atoms): 178 s on 4 vCPUs (Intel Xeon).", "r²SCAN relaxation, 6 runs (80 atoms): 15 to 34 s each on 16 vCPUs (AMD EPYC).", "r²SCAN single point, 6 runs (80 atoms): 5 to 7 s each on 16 vCPUs (AMD EPYC).", "HSE06 single point, 6 runs (80 atoms): 11 to 37 s each on 16 vCPUs (AMD EPYC, Intel Xeon)."]}